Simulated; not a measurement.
{"property": "local vibrational modes of a defect", "host": "silicon", "formula": "Si", "defect": "C on a site of Si paired with a vacancy of Si", "symbol": "C_Si–v_Si", "charge": "+1", "space_group_of_the_host": "Fd-3m", "series": ["Local modes of C on a site of Si paired with another defect, in silicon", "Local modes of C_Si–v_Si in silicon, by charge", "Local modes of C_Si–v_Si(+1) across hosts"], "method": "Every value is calculated by DFT, and not measured, in the plane-wave PAW program VASP 6.6.1, and is in the meta-GGA r²SCAN unless it's under another method's name. The cell has 216 sites, on the lattice of r²SCAN in our DFT code, with one mean-value k-point, a cutoff of 500 eV and the PAW files C_GW_new and Si. Its charge has a uniform background, and its forces no correction for that. Each run began with a rough one in PBEsol, from neutral atoms, whose mismatch in charge can set off a BRMIX warning there. The form and spin that it starts from were the lowest at this charge in HSE06, in a search of many sites, shapes and spins in our DFT code, on an earlier build, in which this charge is stable for some Fermi levels. That leaves out states whose carrier spreads into the host's bands. Such a search misses a lower form in about 4% of cases. r²SCAN relaxed that start, and moved the light atom (C#1) by ±0.02 Å along three axes. The other force constants began as the perfect supercell's in r²SCAN, with guessed springs for new bonds. Those that a local mode needs were then calculated, by further moves along it, until at least 95% of it lay along calculated moves. That analysis is by our own code. To compare methods, r²SCAN, the screened hybrid HSE06 and the GGAs PBEsol and RPBE were each set to relax the defect in a cell of 64 sites with one k-point, and to move it there along the highest of those modes, up to three (only the highest of a degenerate set), allowing for a small change in their shape. All keep that one lattice. Each method's own would change its values. There is no dispersion term, spin–orbit coupling, temperature or zero-point expansion of the lattice.", "lab_check": "For modes of heavier atoms, r²SCAN passed a check against 45 measured lines in semiconductors, with none in an oxide. It found no mode for one. Its harmonic values of the rest were 2.0% off on average and 9% at worst, and its changes between defects in one host were 8% off, with the right sign in 269 of the 270 that were over 3%. HSE06 was about 2% off, and PBEsol and RPBE 3 to 4% too low. Over both H and heavier atoms, 45 isotope shifts were 4.6% off. Most of the measured lines were read in abstracts, reviews and tables, and no mode in a gap of the host's bands was among them.", "known_error": "In four defects in silicon, a 2×2×2 k-mesh changed the local modes in this cell by at most 1.3%. But it changed the two of H beside Pt by 6% and 25%, and H beside Ag didn't converge on it, so a defect with a deep level and a soft bond can be much further off. Harder PAW files at 950 eV changed 115 defects' modes by 0.5% on average and 7% at most. Moving every atom changed three defects' by at most 0.2%. A mode near a band's edge can count as local in one cell and not in another, and one can be missed if it's weakly localised, above all in a gap, or if it lies mostly on a displaced neighbour. Under 1,000 cm⁻¹ HSE06's values, which come from its forces, are now and then rough. ", "definitions": "A local mode here lies outside the perfect crystal's phonon bands (over 1% above their top, or in a gap and 2.5% clear of them), and has at least 30% of its kinetic energy on the light atoms and their neighbours. The defect's other atoms may have modes of their own, which are given apart, and only where they were calculated and lie over 2% above the bands. The point group is that of the atoms within about 3 Å of the defect, to 0.05 Å. Modes that it makes degenerate are given as one, at their mean, since the cell's shape and its k-points can split them, and can lower the point group too. Wavenumbers are harmonic unless they're called anharmonic, and are for each element's commonest isotope. Whether a mode shows in infrared absorption or Raman scattering isn't calculated. A light atom's force constants and own wavenumbers are with every other atom held, along its three principal axes, and aren't lines of a spectrum. Its quartiles are those of the wavenumbers among which its kinetic energy along that axis is shared once all atoms move. Inside the host's bands these are rough, since they rest mostly on the perfect crystal's force constants, and are no sharp lines. A small v is a vacancy.", "structure_in_r²SCAN": {"shape": "One C lies 0.57 Å from a 4-fold site of Si, with 3 Si at 1.91 Å. A 4-fold site of Si is empty, 2.92 Å from the C.", "point_group": "C3v", "atoms_Å": {"C#1": "0.000 0.000 0.000", "Si#2": "-1.414 0.908 -0.909", "Si#3": "0.908 -1.415 -0.909", "Si#4": "0.910 0.910 1.414"}, "largest_force_left_eV/Å": 0.007}, "electrons_in_r²SCAN": {"net_spin_μB": 1, "moments_in_the_atoms'_spheres_μB": {"C#1": 0.35}, "least_gap_within_one_spin_at_the_k_point_eV": 0.61, "energies_of_other_net_spins_above_it_unrelaxed_with_64_sites_and_one_k_point_eV": {"3 μB": 0.97}}, "top_of_the_host's_phonon_bands_in_r²SCAN": "519 cm⁻¹, from the force constants of a perfect cell of 216 sites.", "local_modes": [{"r²SCAN_wavenumber_cm⁻¹": 719, "degeneracy": 2, "split_in_this_cell_into_cm⁻¹": [719, 718], "lies": "38% above the host's phonon bands", "shares_of_its_kinetic_energy": {"C#1": 0.8, "Si#3": 0.07, "Si#2": 0.06, "Si#4": 0.06}, "isotopes_in_r²SCAN": [{"change": "¹³C in place of ¹²C at C#1", "wavenumber_cm⁻¹": 696, "shift_cm⁻¹": -22.5}], "by_method_with_64_sites_and_one_k_point_cm⁻¹": {"r²SCAN": 711, "HSE06": 720, "PBEsol": 721, "RPBE": 709}, "methods'_range_as_%_of_their_mean": 1.8}], "light_atoms_in_r²SCAN": [{"atom": "C#1", "neighbours_Å": {"Si#2": 1.911, "Si#3": 1.911, "Si#4": 1.912}, "principal_axes": [{"axis": "0.72 -0.70 0.02", "force_constant_eV/Å²": 19.0, "own_wavenumber_cm⁻¹": 655, "quartiles_cm⁻¹": [720, 720, 720]}, {"axis": "0.39 0.43 0.82", "force_constant_eV/Å²": 18.9, "own_wavenumber_cm⁻¹": 655, "quartiles_cm⁻¹": [720, 720, 720]}, {"axis": "0.58 0.58 -0.58", "force_constant_eV/Å²": 5.73, "own_wavenumber_cm⁻¹": 360, "quartiles_cm⁻¹": [300, 360, 410]}]}], "bonds_by_method_with_64_sites_and_one_k_point_Å": {"mean from C#1 to Si#2, Si#3 and Si#4": {"r²SCAN": 1.922, "HSE06": 1.922, "PBEsol": 1.906, "RPBE": 1.919}}, "host_crystal": {"primitive_cell_Å": ["0.0000 2.7221 -2.7221", "-2.7221 -2.7221 0.0000", "0.0000 2.7221 2.7221"], "supercell_matrices": {"216 sites": [[-3, -6, -3], [-3, 0, 3], [-3, 0, -3]], "64 sites": [[-2, -4, -2], [-2, 0, 2], [-2, 0, -2]]}}, "run_times": ["r²SCAN relaxation, force constants and local modes, in VASP, in the main cell (215 atoms): 3,578 s on 32 vCPUs (Intel Xeon).", "r²SCAN relaxation and displacements, in VASP, in the small cell (63 atoms): 450 s on 16 vCPUs (AMD EPYC).", "HSE06 relaxation and displacements, in VASP, in the small cell (63 atoms): 555 s on 32 vCPUs (AMD EPYC).", "PBEsol relaxation and displacements, in VASP, in the small cell (63 atoms): 205 s on 16 vCPUs (AMD EPYC).", "RPBE relaxation and displacements, in VASP, in the small cell (63 atoms): 201 s on 16 vCPUs (AMD EPYC).", "r²SCAN single point at another spin, in VASP, in the small cell (63 atoms): 64 s on 16 vCPUs (AMD EPYC)."]}